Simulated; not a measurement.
{"formula": "Gd3Bi5O12", "space_group": "I-43m", "property": "refractive index and optical absorption", "method": {"name": "r²SCAN by independent particles, moved to HSE06's gap, without excitons, local fields, phonons or spin–orbit coupling", "program": "dft", "known_error": "We have no test on magnets, and in our tests on 54 other crystals with direct gaps over 1.2 eV, it missed the refractive index measured below the gap by 3% on average."}, "notes": ["In a magnet one shift for all transitions is crude, and those within an ion's own shell, which colour many such crystals, are missing. If p, d or f levels of Bi form a band edge, spin–orbit coupling mixes them, which can brighten a weak or forbidden transition, though not one that parity forbids. r²SCAN misplaces the f levels of Gd, so the transitions from or to them are unreliable.", "Spin–orbit coupling, which is left out, narrows the band gap by an estimated 0.10 eV, and may move the onsets by as much.", "The onsets share the error of HSE06's gap. In our tests on 150 semiconductors to which it gave 1 to 4 eV, HSE06 missed the measured gap by 0.3 eV on average, and was up to about 1 eV too narrow in ionic ones.", "Coordinates of k are in the reciprocal axes of the conventional cell.", "The remaining notes are on the crystal's structure and ground state.", "With spin–orbit coupling a gap in r²SCAN is usually too narrow, so it needn't be nearer the real one than the gap without.", "r²SCAN can choose the wrong magnetic order, or give one to a crystal that really has none."], "caution": "Some of these results are doubtful; see the notes after them.", "structure": {"cell": {"a": 11.077}, "sites": [["Gd", "12d", 0.25, 0.5, 0], ["Bi", "8c", 0.24, 0.24, 0.24], ["Bi", "12e", 0.2811, 0, 0], ["O", "24g", 0.1048, 0.1048, 0.395], ["O", "24g", 0.1374, 0.1374, 0.6561]], "relaxed_in": "r²SCAN", "starting_structure": "a guess, made by putting other elements into a known structure and scaling its cell"}, "values": {"refractive_index_at_long_wavelengths": 2.19, "electronic_permittivity": 4.78, "refractive_index_at_589_nm": 2.27, "abbe_number": 18, "onset_of_direct_absorption_at_1_per_μm_eV": 3.87, "onset_above_band_gap_eV": 0.01, "onset_of_direct_absorption_at_10_per_μm_eV": 4.02, "direct_absorption_at_589_nm_per_μm": 0, "efficiency_of_an_ideal_solar_cell_0.5_μm_thick_by_direct_absorption_percent": 0.1}, "ground_state": {"method": "r²SCAN", "program": "dft", "energy_above_hull_meV_per_atom": 0, "magnetic_order": "ferrimagnetic", "kind_of_order_is_decided_in_this_method": false}, "notes_on_the_results": {"notes": ["Every transition is moved up by 0.64 eV, which makes the least direct gap 3.87 eV, as in HSE06. That is also its band gap, to within 0.02 eV.", "The transition across r²SCAN's least direct gap, at a point near k = (0.24, 0.22, 0.21), is weak: its Kane energy 2|p|²/m is 0.22 eV, as a mean over polarisations. The first transition at that point whose mean Kane energy is 1 eV or more lies 0.31 eV higher.", "The polarisations' onsets lie close together: their spread, from where one reaches 1 per μm to where all do, is 0.01 eV.", "Up to 11 eV, the mean ε₂, smoothed, has peaks of 3.4 at 4.4 eV, 5.6 at 5.6 eV and 6.5 at 7.6 eV.", "The order of its spins splits polarisations that the given structure makes alike, so the spread of the onsets is unsure, and the birefringence may owe something to that order.", "The remaining notes are on the crystal's structure and ground state.", "The magnetic order is undecided, since the lowest states are too close to rank with confidence.", "The gap depends on the order: in r²SCAN and on the same k-points, another state, with opposed spins and no net moment, has a gap that is 0.06 eV wider.", "The ground state's band edges weren't searched for again with spin–orbit coupling, so its gap with that may be too wide.", "Without spin–orbit coupling, a wide gap in r²SCAN of an oxide of Bi is typically within about 10% of the measured edge of absorption."]}, "run_times": {"this_property": ["HSE06 single point with band energies (40 atoms, 2×2×2 k-mesh, bands at 3 k-points, spin-polarised): 1.8 min on 32 vCPUs (AMD EPYC).", "r²SCAN single point with independent-particle optics, 2 runs (40 atoms, 4×4×4 k-mesh, spin-polarised): 3.5 min (1 k-point for the optics, 139 empty bands) and 57 min (208 empty bands) on 16 vCPUs (AMD EPYC).", "Together these used 17 vCPU-hours."]}}